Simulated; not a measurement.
{"material": "R-3m RbLuSe₂(11-20) on P4₁2₁2 TeO₂(100)", "family": "junctions of semiconductors and insulators", "design": {"substrate": "TeO2", "film": "RbLuSe2", "fit": 1}, "method": "One abrupt interface between two stoichiometric slabs in vacuum, at 0 K, with the film strained to the substrate. Indices are on the axes of each space group's standard setting. Each crystal was relaxed beforehand in r²SCAN+rVV10 in VASP. The learned potential PET-MAD ranked its faces and endings, and with D3 chose the arrangement, and but for magnetic metals and some other magnets set the film's thinning and inner displacements and each slab's far face, which DFT holds as they are. r²SCAN+rVV10 in our DFT code (PAW, 480 eV, dipole correction) relaxed up to 6 Å on each side of the interface, and the same atoms of each slab alone, for up to three pairs of endings. The values are those of the pair with the highest work of separation less the cost of its two cuts, which is the potential's less what the bare slabs gain in DFT. Band edges are those of the unstrained bulk crystals in HSE06, plus any spin–orbit shift from r²SCAN in VASP, lined up by the atoms' potentials in each slab's middle, and followed to the interface along any field there.", "check_against_measurements": {"summary": "The valence offsets were compared with published measurements on 103 pairs, whatever face was measured, and the conduction offsets on 40, many of them derived from measured gaps. They were 0.91 and 0.93 eV off (root mean square). Half of the valence offsets were within 0.38 eV, but 19 missed by over 1 eV, and the worst by 3.9 eV. Sorted afterwards, those with a face that is said to be made neutral by a partly filled plane, or with a warning of a field, did no better than predicting no change, and those with a gap of over 6 eV were about 1.2 eV off. The work and the dipole are unchecked. About a fifth of the library was added after this comparison: most of its magnets, ordered alloys and semimetals, every crystal of over 24 atoms, and those with Pr, Nd or a noble gas.", "properties": {"valence offset": {"bar": "missed, with a mean error in a change of 0.92 eV, against a bar of 0.35 and 1.76 for predicting no change", "least_change_taken_as_resolved": "0.95 eV"}, "conduction offset": {"bar": "missed, with a mean error in a change of 0.70 eV, against a bar of 0.35 and 1.42 for predicting no change", "least_change_taken_as_resolved": "0.95 eV"}}}, "known_limit": "Where our DFT code holds a lanthanide's 4f shell in the core, it uses pslibrary's PAW files with an added f projector. That projector was set by agreement with VASP, so a repeat in VASP isn't wholly independent.", "warnings": ["The 4f electrons of Lu are held in the core, as for a trivalent atom, by pslibrary's PAW files with an added f projector that was set by agreement with VASP.", "Nothing tests how far the two crystals would react in time, or whether this interface could be grown. Other faces, endings or oxygen contents can give very different values."], "caution": "Some of these results are doubtful; see the notes after them.", "substrate": {"formula": "TeO2", "space_group": "P4_12_12", "lattice_lengths_A": [4.776, 4.776, 7.6], "face": "(100)", "cells_in_the_ending": 1, "outer_planes_before_relaxing": "Te, O at 0.5 Å, O₂ at 1.1 Å, O at 1.6 Å (the cut goes through a plane of Te₂, and leaves it partly filled, with Te)", "on_the_relaxed_bare_face": "each element's outermost atom lies at a depth of 0.0 Å for Te and 0.2 Å for O", "hse06_gap_eV": 4.13, "r2scan_rvv10_gap_without_spin_orbit_coupling_eV": 3.46, "spin_orbit_coupling_included": true, "bare_ionisation_energy_eV": 6.54, "bare_electron_affinity_eV": 2.41}, "film": {"formula": "RbLuSe2", "space_group": "R-3m", "lattice_lengths_A": [4.111, 4.111, 23.668], "face": "(11-20)", "cells_in_the_ending": 1, "outer_planes_before_relaxing": "RbLuSe₂, RbLuSe₂ at 2.1 Å", "on_the_relaxed_bare_face": "each element's outermost atom lies at a depth of 0.0 Å for Rb, 0.3 Å for Se and 0.9 Å for Lu", "note": "The lattice lengths are the unstrained crystal's, and the bare levels the strained film's.", "hse06_gap_eV": 2.65, "r2scan_rvv10_gap_without_spin_orbit_coupling_eV": 2.34, "spin_orbit_coupling_included": true, "bare_ionisation_energy_eV": 4.83, "bare_electron_affinity_eV": 2.17}, "fit": "2 cells of RbLuSe₂(11-20) on 3 of TeO₂(100), with [2-201] along [011], in 108.9 Å² and 216 atoms; the film is strained by +0.6% and −3.7% in the plane and +1.2% along its normal", "values": {"valence_offset_eV": 1.69, "conduction_offset_eV": 0.22, "work_of_separation_J_per_m2": 0.73, "shortest_distance_across_A": 2.12, "interface_dipole_eV": -0.02, "alignment": "staggered (type II), with the lower conduction edge in TeO₂ and the higher valence edge in RbLuSe₂"}, "standard_errors": {}, "definitions": {"valence_offset_eV": "The film's valence edge less the substrate's.", "conduction_offset_eV": "The film's conduction edge less the substrate's.", "work_of_separation_J_per_m2": "The energy to part the interface into two relaxed slabs, with the film still strained.", "shortest_distance_across_A": "The shortest distance between an atom of the substrate and one of the film.", "interface_dipole_eV": "How far joining raises the film's levels against the substrate's, from where a common vacuum level puts them."}, "search": ["the learned potential PET-MAD, with D3's dispersion, relaxed 32 placings, and has a work of separation of 0.77 J/m² for this one", "TeO₂ ends, before relaxing and in one cell of its face, in Te, O at 0.5 Å, O₂ at 1.1 Å, O at 1.6 Å (the cut goes through a plane of Te₂, and leaves it partly filled, with Te)", "RbLuSe₂ ends, before relaxing and in one cell of its face, in RbLuSe₂, RbLuSe₂ at 2.1 Å"], "other_endings": [], "bonding": "shortest distance across 2.12 Å (Lu–O, the film's atom first); contacts within 1.17 times their covalent radii and 0.7 Å of both atoms' shortest: Lu–O 0.9 per nm² at 2.12 Å, Se–Te 2.8 per nm² at 2.80–2.96 Å, Rb–O 7.3 per nm² at 2.80–3.15 Å, Lu–Te 0.9 per nm² at 3.17 Å", "structure": {"cell_A": [[4.776, 7.6, 0.0], [-9.552, 7.6, 0.0], [0.0, 0.0, 51.84]], "symbols": "Te O O O O Te Te O O O O Te Te O O O O Te Te O O O O Te Te O O O O Te Te O O O O Te Te O O O O Te Te O O O O Te Te O O O O Te Te O O O O Te Te O O O O Te Te O O O O Te Te O O O O Te Te O O O O Te Te O O O O Te Te O O O O Te Te O O O O Te Te O O O O Te Te O O O O Te Te O O O O Te Te O O O O Te Te O O O O Te Te O O O O Te Te O O O O Te Rb Lu Se Se Rb Lu Se Se Rb Lu Se Se Rb Lu Se Se Rb Lu Se Se Rb Lu Se Se Rb Lu Se Se Rb Lu Se Se Rb Lu Se Se Rb Lu Se Se Rb Lu Se Se Rb Lu Se Se Rb Lu Se Se Rb Lu Se Se Rb Lu Se Se Rb Lu Se Se Rb Lu Se Se Rb Lu Se Se", "substrate_atoms": 144, "positions_from_the_learned_potential_A": [[-0.1, 7.51, 6.78], [-6.37, 6.4, 6.96], [-3.12, 11.74, 7.75], [-0.72, 9.11, 7.52], [-8.67, 6.99, 8.34], [-2.53, 13.15, 8.74], [-2.3, 9.63, 8.99], [-1.15, 11.01, 9.57], [-4.05, 12.85, 10.17], [-1.66, 8.18, 10.08], [-3.53, 10.01, 10.64], [-4.66, 11.42, 11.24], [-0.13, 7.61, 11.4], [-6.03, 6.19, 11.95], [-3.04, 11.89, 12.5], [-0.66, 9.01, 12.58], [-8.4, 7.11, 13.08], [-2.5, 13.3, 13.62], [-2.28, 9.5, 13.84], [-1.16, 10.91, 14.39], [-4.12, 12.81, 14.89], [-1.73, 8.09, 14.97], [-3.54, 9.99, 15.46], [-4.67, 11.4, 16.01], [-0.11, 7.6, 16.23], [-6.01, 6.19, 16.78], [-3.04, 11.89, 17.28], [-0.66, 9.01, 17.35], [-8.4, 7.11, 17.85], [-2.5, 13.3, 18.4], [-2.28, 9.5, 18.62], [-1.16, 10.91, 19.17], [-4.12, 12.81, 19.66], [-1.73, 8.09, 19.74], [-3.54, 9.99, 20.31], [-4.68, 11.42, 20.81], [-0.1, 7.64, 20.97], [-6.02, 6.14, 21.48], [-3.09, 11.96, 22.12], [-0.72, 9.04, 22.08], [-8.23, 7.3, 22.63], [-2.5, 13.38, 23.23], [-2.27, 9.44, 23.42], [-1.0, 10.89, 23.87], [-4.05, 13.02, 24.5], [-1.76, 8.07, 24.52], [-3.28, 10.24, 25.27], [-4.59, 11.53, 25.64], [-4.88, 7.51, 6.78], [3.18, 6.4, 6.96], [1.65, 4.14, 7.75], [-5.49, 9.11, 7.52], [0.88, 6.99, 8.34], [2.24, 5.55, 8.74], [-7.08, 9.63, 8.99], [-5.93, 11.01, 9.57], [0.72, 5.25, 10.17], [-6.43, 8.18, 10.08], [1.24, 2.41, 10.64], [0.12, 3.82, 11.24], [-4.91, 7.61, 11.4], [3.52, 6.19, 11.95], [1.73, 4.29, 12.5], [-5.43, 9.01, 12.58], [1.16, 7.11, 13.08], [2.28, 5.7, 13.62], [-7.05, 9.5, 13.84], [-5.93, 10.91, 14.39], [0.66, 5.21, 14.89], [-6.51, 8.09, 14.97], [1.23, 2.39, 15.46], [0.11, 3.8, 16.01], [-4.88, 7.6, 16.23], [3.54, 6.19, 16.78], [1.73, 4.29, 17.28], [-5.43, 9.01, 17.35], [1.16, 7.11, 17.85], [2.28, 5.7, 18.4], [-7.05, 9.5, 18.62], [-5.93, 10.91, 19.17], [0.66, 5.21, 19.66], [-6.51, 8.09, 19.74], [1.27, 2.36, 20.28], [0.17, 3.8, 20.85], [-4.93, 7.57, 20.98], [3.61, 6.21, 21.7], [1.72, 4.33, 22.06], [-5.54, 8.97, 22.19], [1.1, 7.14, 22.57], [2.24, 5.78, 23.27], [-6.93, 9.39, 23.54], [-5.8, 10.86, 24.15], [0.45, 5.28, 24.49], [-6.54, 8.13, 24.81], [0.92, 3.22, 26.4], [-0.54, 4.2, 25.67], [4.68, 7.51, 6.78], [-1.59, 6.4, 6.96], [-3.12, 4.14, 7.75], [-0.72, 1.51, 7.52], [-3.89, 6.99, 8.34], [-2.53, 5.55, 8.74], [-2.3, 2.03, 8.99], [-1.15, 3.41, 9.57], [-4.05, 5.25, 10.17], [3.12, 8.18, 10.08], [1.24, 10.01, 10.64], [-4.66, 3.82, 11.24], [4.64, 7.61, 11.4], [-1.26, 6.19, 11.95], [-3.04, 4.29, 12.5], [-0.66, 1.41, 12.58], [-3.62, 7.11, 13.08], [-2.5, 5.7, 13.62], [-2.28, 1.9, 13.84], [-1.16, 3.31, 14.39], [-4.12, 5.21, 14.89], [3.04, 8.09, 14.97], [1.23, 9.99, 15.46], [-4.67, 3.8, 16.01], [4.67, 7.6, 16.23], [-1.23, 6.19, 16.78], [-3.04, 4.29, 17.28], [-0.66, 1.41, 17.35], [-3.62, 7.11, 17.85], [-2.5, 5.7, 18.4], [-2.28, 1.9, 18.62], [-1.16, 3.31, 19.17], [-4.12, 5.21, 19.66], [3.04, 8.09, 19.74], [1.23, 9.97, 20.29], [-4.68, 3.8, 20.81], [4.68, 7.61, 20.98], [-1.32, 6.25, 21.54], [-3.09, 4.33, 22.16], [-0.6, 1.46, 22.06], [-3.76, 7.09, 22.75], [-2.44, 5.8, 23.14], [2.6, 9.28, 23.45], [-0.76, 2.64, 24.36], [-3.82, 4.95, 24.98], [3.04, 7.67, 24.28], [1.28, 9.6, 25.04], [0.11, 10.98, 25.49], [-2.99, 7.84, 45.06], [-0.6, 11.64, 44.16], [-3.19, 2.68, 44.77], [-2.79, 13.01, 44.76], [0.59, 7.84, 42.7], [-4.19, 11.64, 42.73], [-1.87, 10.03, 42.48], [-4.11, 5.65, 42.48], [-2.99, 7.84, 40.4], [-0.6, 11.64, 40.41], [-3.0, 2.56, 40.51], [-2.98, 13.12, 40.5], [0.59, 7.84, 38.4], [-4.18, 11.64, 38.4], [-1.8, 10.16, 38.4], [-4.19, 5.52, 38.4], [-2.99, 7.84, 36.32], [-0.6, 11.64, 36.32], [-2.99, 2.56, 36.32], [-2.99, 13.12, 36.32], [0.59, 7.84, 34.24], [-4.18, 11.64, 34.24], [-1.8, 10.16, 34.24], [-4.19, 5.52, 34.24], [-2.99, 7.82, 32.19], [-0.61, 11.64, 32.21], [-2.98, 2.6, 32.18], [-3.02, 13.09, 32.17], [0.84, 7.94, 29.91], [-4.22, 11.51, 29.99], [-1.8, 10.0, 30.23], [-4.22, 5.66, 30.18], [-9.26, 7.96, 26.19], [-0.58, 11.55, 28.52], [-2.98, 2.83, 27.97], [-2.85, 12.8, 27.77], [4.17, 7.84, 45.06], [1.78, 4.04, 44.16], [-5.58, 10.28, 44.77], [-0.4, 5.41, 44.76], [-6.57, 7.84, 42.7], [-1.8, 4.04, 42.73], [0.52, 2.43, 42.48], [3.06, 5.65, 42.48], [4.18, 7.84, 40.4], [1.79, 4.04, 40.41], [-5.38, 10.16, 40.51], [-0.6, 5.52, 40.5], [-6.57, 7.84, 38.4], [-1.8, 4.04, 38.4], [0.59, 2.56, 38.4], [2.98, 5.52, 38.4], [4.17, 7.84, 36.32], [1.78, 4.04, 36.32], [-5.38, 10.16, 36.32], [-0.6, 5.52, 36.32], [-6.57, 7.84, 34.24], [-1.8, 4.04, 34.24], [0.59, 2.56, 34.24], [2.98, 5.52, 34.24], [4.14, 7.81, 32.14], [1.81, 4.05, 32.14], [-5.4, 10.11, 32.18], [-0.56, 5.58, 32.2], [-6.79, 7.7, 29.94], [-1.78, 4.19, 30.04], [0.47, 2.49, 30.16], [3.08, 5.52, 30.06], [-4.0, 7.55, 26.26], [1.7, 3.88, 28.27], [-5.52, 10.0, 28.08], [-0.42, 5.68, 28.11]], "relaxed_positions_A": [[-0.1, 7.51, 6.78], [-6.37, 6.4, 6.96], [-3.12, 11.74, 7.75], [-0.72, 9.11, 7.52], [-8.67, 6.99, 8.34], [-2.53, 13.15, 8.74], [-2.3, 9.63, 8.99], [-1.15, 11.01, 9.57], [-4.05, 12.85, 10.17], [-1.66, 8.18, 10.08], [-3.53, 10.01, 10.64], [-4.66, 11.42, 11.24], [-0.13, 7.61, 11.4], [-6.03, 6.19, 11.95], [-3.04, 11.89, 12.5], [-0.66, 9.01, 12.58], [-8.4, 7.11, 13.08], [-2.5, 13.3, 13.62], [-2.28, 9.5, 13.84], [-1.16, 10.91, 14.39], [-4.12, 12.81, 14.89], [-1.73, 8.09, 14.97], [-3.54, 9.99, 15.46], [-4.67, 11.4, 16.01], [-0.11, 7.6, 16.23], [-6.01, 6.19, 16.78], [-3.04, 11.89, 17.28], [-0.66, 9.01, 17.35], [-8.4, 7.11, 17.85], [-2.5, 13.3, 18.4], [-2.28, 9.5, 18.62], [-1.16, 10.91, 19.17], [-4.12, 12.81, 19.66], [-1.73, 8.09, 19.74], [-3.55, 9.99, 20.28], [-4.66, 11.42, 20.81], [-0.12, 7.62, 20.99], [-6.02, 6.14, 21.46], [-3.09, 11.94, 22.09], [-0.75, 9.02, 22.09], [-8.25, 7.25, 22.59], [-2.51, 13.35, 23.22], [-2.29, 9.44, 23.44], [-1.03, 10.89, 23.85], [-4.04, 12.98, 24.45], [-1.78, 8.07, 24.53], [-3.31, 10.24, 25.26], [-4.59, 11.54, 25.66], [-4.88, 7.51, 6.78], [3.18, 6.4, 6.96], [1.65, 4.14, 7.75], [-5.49, 9.11, 7.52], [0.88, 6.99, 8.34], [2.24, 5.55, 8.74], [-7.08, 9.63, 8.99], [-5.93, 11.01, 9.57], [0.72, 5.25, 10.17], [-6.43, 8.18, 10.08], [1.24, 2.41, 10.64], [0.12, 3.82, 11.24], [-4.91, 7.61, 11.4], [3.52, 6.19, 11.95], [1.73, 4.29, 12.5], [-5.43, 9.01, 12.58], [1.16, 7.11, 13.08], [2.28, 5.7, 13.62], [-7.05, 9.5, 13.84], [-5.93, 10.91, 14.39], [0.66, 5.21, 14.89], [-6.51, 8.09, 14.97], [1.23, 2.39, 15.46], [0.11, 3.8, 16.01], [-4.88, 7.6, 16.23], [3.54, 6.19, 16.78], [1.73, 4.29, 17.28], [-5.43, 9.01, 17.35], [1.16, 7.11, 17.85], [2.28, 5.7, 18.4], [-7.05, 9.5, 18.62], [-5.93, 10.91, 19.17], [0.66, 5.21, 19.66], [-6.51, 8.09, 19.74], [1.27, 2.37, 20.25], [0.18, 3.8, 20.84], [-4.93, 7.57, 20.99], [3.59, 6.21, 21.67], [1.71, 4.33, 22.06], [-5.54, 8.97, 22.18], [1.07, 7.09, 22.57], [2.24, 5.77, 23.27], [-6.92, 9.39, 23.54], [-5.82, 10.82, 24.18], [0.51, 5.27, 24.53], [-6.55, 8.09, 24.76], [0.89, 3.2, 26.41], [-0.53, 4.22, 25.69], [4.68, 7.51, 6.78], [-1.59, 6.4, 6.96], [-3.12, 4.14, 7.75], [-0.72, 1.51, 7.52], [-3.89, 6.99, 8.34], [-2.53, 5.55, 8.74], [-2.3, 2.03, 8.99], [-1.15, 3.41, 9.57], [-4.05, 5.25, 10.17], [3.12, 8.18, 10.08], [1.24, 10.01, 10.64], [-4.66, 3.82, 11.24], [4.64, 7.61, 11.4], [-1.26, 6.19, 11.95], [-3.04, 4.29, 12.5], [-0.66, 1.41, 12.58], [-3.62, 7.11, 13.08], [-2.5, 5.7, 13.62], [-2.28, 1.9, 13.84], [-1.16, 3.31, 14.39], [-4.12, 5.21, 14.89], [3.04, 8.09, 14.97], [1.23, 9.99, 15.46], [-4.67, 3.8, 16.01], [4.67, 7.6, 16.23], [-1.23, 6.19, 16.78], [-3.04, 4.29, 17.28], [-0.66, 1.41, 17.35], [-3.62, 7.11, 17.85], [-2.5, 5.7, 18.4], [-2.28, 1.9, 18.62], [-1.16, 3.31, 19.17], [-4.12, 5.21, 19.66], [3.04, 8.09, 19.74], [1.22, 9.98, 20.27], [-4.67, 3.8, 20.8], [4.7, 7.59, 20.98], [-1.33, 6.23, 21.54], [-3.09, 4.31, 22.15], [-0.57, 1.44, 22.04], [-3.75, 7.07, 22.73], [-2.45, 5.79, 23.13], [2.62, 9.28, 23.41], [-0.78, 2.66, 24.31], [-3.85, 4.96, 24.93], [3.03, 7.67, 24.24], [1.25, 9.62, 24.94], [0.11, 10.99, 25.45], [-2.99, 7.83, 45.03], [-0.61, 11.63, 44.13], [-3.19, 2.67, 44.73], [-2.79, 13.0, 44.73], [0.59, 7.83, 42.66], [-4.19, 11.63, 42.7], [-1.87, 10.03, 42.45], [-4.11, 5.64, 42.45], [-2.99, 7.83, 40.36], [-0.6, 11.63, 40.38], [-3.0, 2.56, 40.48], [-2.99, 13.11, 40.47], [0.59, 7.83, 38.37], [-4.19, 11.63, 38.37], [-1.8, 10.15, 38.37], [-4.19, 5.52, 38.37], [-2.99, 7.83, 36.29], [-0.6, 11.63, 36.29], [-2.99, 2.55, 36.29], [-2.99, 13.12, 36.29], [0.59, 7.83, 34.21], [-4.19, 11.63, 34.21], [-1.8, 10.15, 34.21], [-4.19, 5.52, 34.21], [-3.0, 7.82, 32.18], [-0.61, 11.64, 32.22], [-2.98, 2.61, 32.12], [-3.02, 13.06, 32.11], [0.86, 7.93, 29.9], [-4.22, 11.5, 29.99], [-1.8, 10.0, 30.2], [-4.22, 5.64, 30.14], [-9.26, 7.95, 26.15], [-0.57, 11.53, 28.51], [-2.96, 2.85, 27.91], [-2.85, 12.76, 27.72], [4.17, 7.83, 45.03], [1.78, 4.03, 44.13], [-5.58, 10.27, 44.73], [-0.41, 5.4, 44.73], [-6.57, 7.83, 42.66], [-1.8, 4.03, 42.7], [0.51, 2.43, 42.45], [3.05, 5.64, 42.45], [4.17, 7.83, 40.36], [1.78, 4.03, 40.38], [-5.39, 10.16, 40.48], [-0.6, 5.51, 40.47], [-6.57, 7.83, 38.37], [-1.8, 4.03, 38.37], [0.59, 2.55, 38.37], [2.98, 5.52, 38.37], [4.17, 7.83, 36.29], [1.78, 4.03, 36.29], [-5.38, 10.15, 36.29], [-0.61, 5.52, 36.29], [-6.57, 7.83, 34.21], [-1.8, 4.03, 34.21], [0.59, 2.55, 34.21], [2.98, 5.52, 34.21], [4.14, 7.8, 32.13], [1.8, 4.04, 32.15], [-5.4, 10.1, 32.12], [-0.56, 5.57, 32.14], [-6.79, 7.71, 29.9], [-1.78, 4.18, 30.04], [0.45, 2.49, 30.13], [3.08, 5.49, 30.02], [-4.01, 7.53, 26.27], [1.68, 3.88, 28.26], [-5.52, 10.01, 28.03], [-0.41, 5.69, 28.07]], "largest_force_eV_per_A": 0.05}, "notes_on_the_results": {"warnings": ["TeO₂'s bare levels, and so the dipole, are those of its partly filled plane, and may be far from a real surface's. So may the line-up, where the crystals hardly bond.", "In the slab of RbLuSe₂, the elements' potentials have shifted from the bulk's by amounts that differ by 0.32 eV, and their mean places its edges.", "The joined cell has rearranged, moving an atom of O in TeO₂ by 1.7 Å and an atom of Rb in RbLuSe₂ by 2.0 Å, and another search could end elsewhere.", "The crystals have begun to react or mix, and the values include that. These atoms have lost at least half of their shortest bonds to their own crystal, and are bonded to the other: 1 O of TeO₂ (from Te to Lu) and 2 Rb of RbLuSe₂ (from Se to O)."]}, "run_times": ["structure search with the learned potential PET-MAD and D3 (216 atoms): 675 s on 16 vCPUs (AMD EPYC).", "r²SCAN+rVV10 potentials and edges of a bulk crystal in our DFT code (12 atoms): 5 s on 16 vCPUs (AMD EPYC).", "HSE06 band edges of a bulk crystal in our DFT code (12 atoms): 10 s on 16 vCPUs (AMD EPYC).", "r²SCAN+rVV10 potentials and edges of a bulk crystal in our DFT code (4 atoms): 6 s on 16 vCPUs (AMD EPYC).", "HSE06 band edges of a bulk crystal in our DFT code (4 atoms): 39 s on 16 vCPUs (AMD EPYC).", "r²SCAN+rVV10 relaxation of a slab in our DFT code, 2 runs (72 to 216 atoms): 199 to 3,336 s each on 16 vCPUs (AMD EPYC).", "r²SCAN+rVV10 single point of a slab in our DFT code (216 atoms): 474 s on 60 vCPUs (AMD EPYC).", "r²SCAN+rVV10 relaxation of a slab in our DFT code (144 atoms): 162 s on 16 vCPUs (AMD EPYC).", "r²SCAN+rVV10 single point of a slab in our DFT code (144 atoms): 102 s on 16 vCPUs (AMD EPYC).", "r²SCAN+rVV10 single point of a slab in our DFT code (72 atoms): 309 s on 16 vCPUs (AMD EPYC)."]}